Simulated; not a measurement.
{"reaction": "Sb(N(CH3)2)3 + Si2H6 → Sb(N(CH3)2)2(SiH3) + SiH3N(CH3)2", "what": "Silylation in the gas: N(CH3)2 on Sb changes places with SiH3 on the Si of Si2H6.", "about": "One reaction of two uncharged molecules in the gas. The first is a precursor for atomic layer or chemical vapour deposition, a fragment of one or the product of its earlier exchanges, and the other a co-reactant, etchant, by-product or radical that it may meet. Such reactions run where doses overlap, and are only analogues of those on a surface. The reaction was listed by rule, so the same pair may react faster in another way, and its molecules may never have been made. Each is taken as a monomer, though some, such as BH3 and many of Al's, dimerise. Formulas show which atoms are joined, and no multiple bonds.", "method": {"program": "PySCF 2.15.1, in Gaussian basis sets with density fitting. Elements beyond Kr have scalar-relativistic core potentials, and lighter ones no relativity.", "search": "The learned potential OrbMol-v2 searched each molecule's shapes, conformers and spins. It sought the path from random guesses with the bonds half made, and by drawing the free molecules together, and followed each saddle down on both sides. Isomers of one complex are taken to interconvert freely.", "structures": "The lowest few forms of each molecule and the lowest path's saddles were relaxed in ωB97X-D3(BJ), in def2-TZVP with def2-SVP on C and H. So were that path's intermediates, and the reactants' complex and the deepest one where the potential binds them by over 34 kJ/mol, in one whole spin. That functional also gave the harmonic vibrations (by finite differences), the dipoles, the Mayer bond orders and the Hirshfeld charges, whose free atoms are spherical, spin-restricted Hartree–Fock ones.", "energies": "Single points on those structures in def2-TZVPD, with no counterpoise correction. ωB97M-V is the main method, and each molecule has the spin that is lowest in it. Open shells are unrestricted, and so is a singlet saddle, pair's complex or molecule with a partly filled d shell, where ωB97X-D3(BJ) finds that lower. Those states were tested for stability only in that functional, from which the others start. The d⁰ molecules of Cr, Ru and Os were tested too, unless a doubt says otherwise, but are taken as open shells only where all four functionals prefer that by 8 kJ/mol or more, since exact exchange favours it. Other singlet molecules are restricted and untested. r²SCAN has no exact exchange, and usually puts barriers too low. Spin–orbit coupling is left out, but for the levels of free O, OH and halogen atoms, which are from separate first-order PBE0 runs in our DFT code.", "thermal_terms": "Ideal gases at 1 bar, of rigid rotors with unscaled harmonic vibrations, each in one conformer. The entropy of modes under about 100 cm⁻¹ is damped by Grimme's formula. All the methods share these terms."}, "known_errors": ["Against measurements on small molecules, ωB97M-V missed three of our five marks. Its reaction enthalpies are off by 7 kJ/mol on average (8%) in 27 cases with no transition metal, which passed, and by 20 (24%) in 14 with one, which missed. Its 16 rates of abstraction are off threefold on average, which passed. Its 12 other rates are off twentyfold, and their changes between like cases by 106%, which missed. The worst are its only two of transition metals: Ti(NMe2)4 with NH3 is ten million times too slow, for no known reason, and Fe(CO)4 with H2, which changes spin, 20,000 times too fast. Its 20 activation energies are off by 7 kJ/mol (42%), which missed. In that order CCSD(T), which lacks that Ti case, is off by 6%, 16%, elevenfold, eightfold and 21%. Four more cases have no calculated rate. Nearly all the rates are of silanes and germanes, and none is of Mo, W, Ru, Rh or Ir, nor of an exchange between centres, a silylation, an addition to an oxo or a transfer of O.", "In 47 random cases with a rate, most of them small, a separate search from other random starts gave one over ten times higher in 1 (2%), by 300,000 times, and over ten times lower in 2.", "DFT refines only the potential's lowest saddle for a stage, unless that fails. "], "molecules": {"Sb(N(CH3)2)3": {"spin": "singlet", "reacting_bonds": ["Sb–N 2.01 Å, order 0.89"], "charges_e": ["Sb +0.45"], "dipole_D": 0.31, "symmetry_number": 1}, "Si2H6": {"spin": "singlet", "reacting_bonds": ["Si–Si 2.33 Å, order 0.95"], "charges_e": ["Si +0.20"], "dipole_D": 0.0, "symmetry_number": 6}, "Sb(N(CH3)2)2(SiH3)": {"spin": "singlet", "reacting_bonds": ["Sb–Si 2.55 Å, order 0.99"], "charges_e": ["Sb +0.31"], "dipole_D": 1.15, "symmetry_number": 1}, "SiH3N(CH3)2": {"spin": "singlet", "reacting_bonds": ["Si–N 1.72 Å, order 1.11"], "charges_e": ["Si +0.34"], "dipole_D": 1.06, "symmetry_number": 1}}, "reaction_enthalpy_at_298_K_kJ_mol": {"ωB97M-V": -48.0, "PW6B95-D3(BJ)": -45.3, "PBE0-D3(BJ)": -43.5, "r²SCAN-D4": -39.4, "range": "8.6 kJ/mol, 20% of their mean size", "signs": "agree"}, "of_which_zero_point_kJ_mol": 3.0, "reaction_entropy_at_298_K_J_mol_K": 31.1, "ωB97M-V_reaction_free_energy_at_1_bar_kJ_mol": {"100 °C": -59.6, "200 °C": -62.6, "300 °C": -65.5, "400 °C": -68.4}, "paths": [{"whole_spin": "singlet", "tries": 208, "path": "The lowest found, which DFT didn't confirm whole, so it has no rate. A lower one may exist.", "stages": [{"no_saddle_in_DFT": "The potential has one between the reactants' complex and the products' complex. DFT converged one from it, but its descents didn't reach those minima.", "electronic_energy_of_the_potentials_saddle_over_the_free_reactants_kJ_mol": {"ωB97M-V": 98.0, "PW6B95-D3(BJ)": 85.7, "PBE0-D3(BJ)": 91.4, "r²SCAN-D4": 97.7, "range": "12.3 kJ/mol, 13% of their mean size", "signs": "agree"}}]}], "run_times": ["search over shapes, conformers and spins, with the learned potential OrbMol-v2 (28 atoms): 161 s on 16 vCPUs (AMD EPYC).", "ωB97X-D3(BJ) relaxations and vibrations, and single points in four functionals, in PySCF (28 atoms): 1,837 s on 16 vCPUs (AMD EPYC).", "search over shapes, conformers and spins, with the learned potential OrbMol-v2, 3 runs (8 to 23 atoms): 16 to 113 s each on 4 vCPUs (AMD EPYC, Intel Xeon).", "ωB97X-D3(BJ) relaxations and vibrations, and single points in four functionals, in PySCF, 2 runs (8 to 13 atoms): 60 to 245 s each on 4 vCPUs (AMD EPYC).", "ωB97X-D3(BJ) relaxations and vibrations, and single points in four functionals, in PySCF (23 atoms): 2,155 s on 8 vCPUs (Intel Xeon).", "search for a reaction's path, with the learned potential OrbMol-v2, 2 runs (36 atoms): 2,355 to 2,616 s each on 16 vCPUs (AMD EPYC).", "ωB97X-D3(BJ) saddle search and vibrations, and single points in four functionals, in PySCF (36 atoms): 59,701 s on 16 vCPUs (AMD EPYC)."]}